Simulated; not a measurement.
{"series": "Selective deposition: Hf(NMe₂)₄ [tetrakis(dimethylamido)hafnium] on a layer of each inhibitor on bare Mo(110)", "what_changes": "the inhibitor", "about": "These values are gathered from the members' own records, and the series may have further members that aren't given here. A pair of members is compared in the methods that have both. The methods disagree on it if two put it in opposite orders, each by more than any stated margin, and it's otherwise too close to tell if one is within that margin. Signs are counted likewise. A percentage is null where the mean size is within the margin. Agreement between methods doesn't show that they're right.", "quantities": [{"quantity": "the whole precursor's adsorption energy on the full layer, in eV", "methods_and_checks": ["Plane-wave PAW DFT on slabs in the DFT code. Learned potentials proposed the structures, r²SCAN+rVV10 converged them, and any other method is a single point on those. Energies have no zero-point terms. Each member has the fastest of its searched reactions, by transition-state theory at 250 °C and 10 Pa, so the sort can change along the series. A product can fall back until its by-product leaves, or until a further step uses it up, which is assumed to take a second. An H atom that splits off an arriving molecule on a metal is assumed not to return. The layer is one packing in a small periodic cell, on an ideal slab, and a missing molecule repeats in every cell. A real layer has a range of gaps, and boundaries and dirt, and can spread aside to make room. A co-reactant can also change it, as by hydrolysing a silane's remaining ligands. So these numbers don't say whether a real film grows. No barrier in a layer has been checked against a measurement. Forty cases on layers were searched again, from another seed and with twice the effort. In r²SCAN+rVV10, 76 bound states moved by 0.06 eV on average (5% of the binding), and three were lower by 0.2 to 0.9 eV. 126 reactions' tops moved by 0.15 eV (13% of their mean distance from the gas's level): 12 were lower by 0.2 to 1.3 eV, and 14 higher by 0.2 to 1.0. So the fastest rate at 250 °C moved over a hundredfold on 17 of 75 faces. Both searches share their potentials and their rules for sites, and can miss the same path. These are calculated steps on ideal slabs, and no forecast of whether or where a film grows, even where the methods agree. A rule that we built on such steps called 22 of 50 published cases of selective deposition rightly (44%), where always saying “no selectivity” gets 25."], "members": [{"member": "AcOH [acetic acid]", "r²SCAN+rVV10": -0.94, "rev-vdW-DF2": -0.76, "optB88-vdW": -1.08}, {"member": "EtOH [ethanol]", "r²SCAN+rVV10": -0.63, "rev-vdW-DF2": -0.56, "optB88-vdW": -0.87}, {"member": "Hacac [acetylacetone (enol)]", "r²SCAN+rVV10": -0.76, "rev-vdW-DF2": -0.63, "optB88-vdW": -0.93}, {"member": "Si(nPr)(OMe)₃ [trimethoxy(propyl)silane]", "r²SCAN+rVV10": -0.79, "rev-vdW-DF2": -0.65, "optB88-vdW": -0.98}, {"member": "SiMe₂(NMe₂)₂ [bis(dimethylamino)dimethylsilane]", "r²SCAN+rVV10": -0.68, "rev-vdW-DF2": -0.56, "optB88-vdW": -0.86}, {"member": "SiMe₃(NMe₂) [(dimethylamino)trimethylsilane]", "r²SCAN+rVV10": -0.64, "rev-vdW-DF2": -0.49, "optB88-vdW": -0.78}, {"member": "aniline", "r²SCAN+rVV10": -0.89, "rev-vdW-DF2": -0.76, "optB88-vdW": -1.03}, {"member": "butanal", "r²SCAN+rVV10": -0.61, "rev-vdW-DF2": -0.52, "optB88-vdW": -0.77}, {"member": "hexyne [3-hexyne]", "r²SCAN+rVV10": -0.76, "rev-vdW-DF2": -0.62, "optB88-vdW": -0.91}, {"member": "pyridine", "r²SCAN+rVV10": -0.7, "rev-vdW-DF2": -0.6, "optB88-vdW": -0.88}]}, {"quantity": "the energy of the fastest reaction's top on the full layer, from the reactants, in eV"}, {"quantity": "the whole precursor's adsorption energy on the layer with one molecule missing, in eV", "methods_and_checks": ["Plane-wave PAW DFT on slabs in the DFT code. Learned potentials proposed the structures, r²SCAN+rVV10 converged them, and any other method is a single point on those. Energies have no zero-point terms. Each member has the fastest of its searched reactions, by transition-state theory at 250 °C and 10 Pa, so the sort can change along the series. A product can fall back until its by-product leaves, or until a further step uses it up, which is assumed to take a second. An H atom that splits off an arriving molecule on a metal is assumed not to return. The layer is one packing in a small periodic cell, on an ideal slab, and a missing molecule repeats in every cell. A real layer has a range of gaps, and boundaries and dirt, and can spread aside to make room. A co-reactant can also change it, as by hydrolysing a silane's remaining ligands. So these numbers don't say whether a real film grows. No barrier in a layer has been checked against a measurement. Forty cases on layers were searched again, from another seed and with twice the effort. In r²SCAN+rVV10, 76 bound states moved by 0.06 eV on average (5% of the binding), and three were lower by 0.2 to 0.9 eV. 126 reactions' tops moved by 0.15 eV (13% of their mean distance from the gas's level): 12 were lower by 0.2 to 1.3 eV, and 14 higher by 0.2 to 1.0. So the fastest rate at 250 °C moved over a hundredfold on 17 of 75 faces. Both searches share their potentials and their rules for sites, and can miss the same path. These are calculated steps on ideal slabs, and no forecast of whether or where a film grows, even where the methods agree. A rule that we built on such steps called 22 of 50 published cases of selective deposition rightly (44%), where always saying “no selectivity” gets 25."], "members": [{"member": "AcOH [acetic acid]", "r²SCAN+rVV10": -1.76, "rev-vdW-DF2": -1.28, "optB88-vdW": -1.66}, {"member": "EtOH [ethanol]", "r²SCAN+rVV10": -0.66, "rev-vdW-DF2": -0.55, "optB88-vdW": -0.85}, {"member": "Hacac [acetylacetone (enol)]", "r²SCAN+rVV10": -0.83, "rev-vdW-DF2": -0.66, "optB88-vdW": -0.99}, {"member": "Si(nPr)(OMe)₃ [trimethoxy(propyl)silane]", "r²SCAN+rVV10": -0.94, "rev-vdW-DF2": -0.59, "optB88-vdW": -0.89}, {"member": "SiMe₂(NMe₂)₂ [bis(dimethylamino)dimethylsilane]", "r²SCAN+rVV10": -1.43, "rev-vdW-DF2": -1.05, "optB88-vdW": -1.3}, {"member": "SiMe₃(NMe₂) [(dimethylamino)trimethylsilane]", "r²SCAN+rVV10": -2.48, "rev-vdW-DF2": -2.02, "optB88-vdW": -2.18}, {"member": "aniline", "r²SCAN+rVV10": -1.11, "rev-vdW-DF2": -0.87, "optB88-vdW": -1.15}, {"member": "butanal", "r²SCAN+rVV10": -0.77, "rev-vdW-DF2": -0.63, "optB88-vdW": -0.94}, {"member": "hexyne [3-hexyne]", "r²SCAN+rVV10": -0.88, "rev-vdW-DF2": -0.72, "optB88-vdW": -1.04}, {"member": "pyridine", "r²SCAN+rVV10": -0.72, "rev-vdW-DF2": -0.54, "optB88-vdW": -0.8}]}, {"quantity": "the energy of the fastest reaction's top on the layer with one molecule missing, from the reactants, in eV"}]}